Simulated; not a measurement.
{"formula": "Ba5Sb3F", "space_group": "I4/mcm", "property": "band gap", "method": {"name": "HSE06, without phonons or spin–orbit coupling, but for the values that name the coupling", "program": "dft", "known_error": "In our tests on 150 semiconductors to which it gave 1 to 4 eV, HSE06 missed the measured gap by 0.3 eV on average, and was up to about 1 eV too narrow in ionic ones."}, "notes": ["The change that spin–orbit coupling makes to the gap is from HSE06 made self-consistent with it.", "In our tests on 16 gaps under 4 eV, HSE06 with the coupling was 0.2 eV narrower than measured on average, and it can be 1 eV narrower in an ionic crystal.", "Coordinates of k are in the reciprocal axes of the conventional cell."], "structure": {"cell": {"a": 9.401, "c": 15.391}, "sites": [["Ba", "4c", 0, 0, 0], ["Ba", "16l", 0.1532, 0.6532, 0.1426], ["Sb", "4a", 0, 0, 0.25], ["Sb", "8h", 0.3488, 0.8488, 0], ["F", "4b", 0, 0.5, 0.25]], "relaxed_in": "r²SCAN+rVV10", "starting_structure": "a guess, made by putting other elements into another crystal's structure, and relaxing or resizing it with learned potentials"}, "values": {"band_gap_eV": 1.13, "gap_type": "indirect", "valence_top_at": "Γ", "conduction_bottom_at": "zone-boundary point k = (0, 0, 1)", "least_direct_gap_eV": 1.29, "least_direct_gap_at": "zone-boundary point k = (0, 0, 1)", "band_gap_with_spin_orbit_eV": 0.95, "least_direct_gap_with_spin_orbit_eV": 1.13}, "ground_state": {"method": "r²SCAN+rVV10", "program": "dft", "energy_above_hull_meV_per_atom": 0, "band_gap_eV": 0.88, "band_gap_with_spin_orbit_eV": 0.72, "magnetic_order": "none"}, "run_times": {"this_property": ["HSE06 single point with band energies (18 atoms, 3×3×3 k-mesh, bands at 8 k-points): 47 s on 32 vCPUs (AMD EPYC).", "HSE06 single point (18 atoms, 2×2×2 k-mesh): 18 s on 16 vCPUs (AMD EPYC).", "HSE06+SOC single point (18 atoms, 2×2×2 k-mesh): 45 s on 32 vCPUs (AMD EPYC).", "Together these used 54 vCPU-minutes."]}}